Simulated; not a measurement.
{"material": "I4₁/a CaMoO₄(112) on P4₁2₁2 TeO₂(110)", "family": "junctions of semiconductors and insulators", "design": {"substrate": "TeO2", "film": "CaMoO4", "fit": 1}, "method": "One abrupt interface between two stoichiometric slabs in vacuum, at 0 K, with the film strained to the substrate. Indices are on the axes of each space group's standard setting. Each crystal was relaxed beforehand in r²SCAN+rVV10 in VASP. The learned potential PET-MAD ranked its faces and endings, and with D3 chose the arrangement, and but for magnetic metals and some other magnets set the film's thinning and inner displacements and each slab's far face, which DFT holds as they are. r²SCAN+rVV10 in our DFT code (PAW, 480 eV, dipole correction) relaxed up to 6 Å on each side of the interface, and the same atoms of each slab alone, for up to three pairs of endings. The values are those of the pair with the highest work of separation less the cost of its two cuts, which is the potential's less what the bare slabs gain in DFT. Band edges are those of the unstrained bulk crystals in HSE06, plus any spin–orbit shift from r²SCAN in VASP, lined up by the atoms' potentials in each slab's middle, and followed to the interface along any field there.", "check_against_measurements": {"summary": "The valence offsets were compared with published measurements on 103 pairs, whatever face was measured, and the conduction offsets on 40, many of them derived from measured gaps. They were 0.91 and 0.93 eV off (root mean square). Half of the valence offsets were within 0.38 eV, but 19 missed by over 1 eV, and the worst by 3.9 eV. Sorted afterwards, those with a face that is said to be made neutral by a partly filled plane, or with a warning of a field, did no better than predicting no change, and those with a gap of over 6 eV were about 1.2 eV off. The work and the dipole are unchecked. About a fifth of the library was added after this comparison: most of its magnets, ordered alloys and semimetals, every crystal of over 24 atoms, and those with Pr, Nd or a noble gas.", "properties": {"valence offset": {"bar": "missed, with a mean error in a change of 0.92 eV, against a bar of 0.35 and 1.76 for predicting no change", "least_change_taken_as_resolved": "0.95 eV"}, "conduction offset": {"bar": "missed, with a mean error in a change of 0.70 eV, against a bar of 0.35 and 1.42 for predicting no change", "least_change_taken_as_resolved": "0.95 eV"}}}, "known_limit": "Our DFT code often warns that a k-mesh, which is shifted off Γ, lacks the crystal's symmetry. For 107 bulk crystals with that warning, the HSE06 gaps were within 0.1 eV of VASP's. Its effect on the slabs is untested.", "warnings": ["Nothing tests how far the two crystals would react in time, or whether this interface could be grown. Other faces, endings or oxygen contents can give very different values."], "caution": "Some of these results are doubtful; see the notes after them.", "substrate": {"formula": "TeO2", "space_group": "P4_12_12", "lattice_lengths_A": [4.776, 4.776, 7.6], "face": "(110)", "cells_in_the_ending": 1, "outer_planes_before_relaxing": "O, Te₂ at 0.5 Å, O at 0.8 Å, O₂ at 1.7 Å (the cut goes through a plane of TeO₂, and leaves it partly filled, with O)", "on_the_relaxed_bare_face": "each element's outermost atom lies at a depth of 0.0 Å for O and 0.8 Å for Te", "hse06_gap_eV": 4.13, "r2scan_rvv10_gap_without_spin_orbit_coupling_eV": 3.46, "spin_orbit_coupling_included": true, "bare_ionisation_energy_eV": 6.51, "bare_electron_affinity_eV": 2.38}, "film": {"formula": "CaMoO4", "space_group": "I4_1/a", "lattice_lengths_A": [5.209, 5.209, 11.305], "face": "(112)", "cells_in_the_ending": 1, "outer_planes_before_relaxing": "O, O₂ at 1.0 Å, Ca₂Mo₂O at 1.7 Å, O at 2.0 Å", "on_the_relaxed_bare_face": "each element's outermost atom lies at a depth of 0.0 Å for O, 1.6 Å for Mo and 1.8 Å for Ca", "note": "The lattice lengths are the unstrained crystal's, and the bare levels the strained film's.", "hse06_gap_eV": 4.82, "r2scan_rvv10_gap_without_spin_orbit_coupling_eV": 3.75, "spin_orbit_coupling_included": true, "bare_ionisation_energy_eV": 8.4, "bare_electron_affinity_eV": 3.58}, "fit": "1 cell of CaMoO₄(112) on 1 of TeO₂(110), with [11-1] along [1-10], in 51.3 Å² and 144 atoms; the film is strained by +3.2% and +0.1% in the plane and −0.9% along its normal", "values": {"valence_offset_eV": -1.48, "conduction_offset_eV": -0.79, "work_of_separation_J_per_m2": 0.65, "shortest_distance_across_A": 2.45, "interface_dipole_eV": 0.41, "alignment": "staggered (type II), with the lower conduction edge in CaMoO₄ and the higher valence edge in TeO₂"}, "standard_errors": {}, "definitions": {"valence_offset_eV": "The film's valence edge less the substrate's.", "conduction_offset_eV": "The film's conduction edge less the substrate's.", "work_of_separation_J_per_m2": "The energy to part the interface into two relaxed slabs, with the film still strained.", "shortest_distance_across_A": "The shortest distance between an atom of the substrate and one of the film.", "interface_dipole_eV": "How far joining raises the film's levels against the substrate's, from where a common vacuum level puts them."}, "search": ["the learned potential PET-MAD, with D3's dispersion, relaxed 64 placings of 2 pairs of endings, and has a work of separation of 0.67 J/m² for this one", "TeO₂ ends, before relaxing and in one cell of its face, in O, Te₂ at 0.5 Å, O at 0.8 Å, O₂ at 1.7 Å (the cut goes through a plane of TeO₂, and leaves it partly filled, with O)", "CaMoO₄ ends, before relaxing and in one cell of its face, in O, O₂ at 1.0 Å, Ca₂Mo₂O at 1.7 Å, O at 2.0 Å"], "other_endings": ["in the same DFT with TeO₂ ending in Te₂, O₂ at 0.4 Å, O₂ at 1.3 Å, O₂ at 2.0 Å (the cut goes through a plane of Te₄, and leaves it partly filled, with Te₂), which ranks 0.13 J/m² behind: valence offset −1.61 eV, conduction offset −0.91 eV, dipole +0.72 eV and work of separation 0.45 J/m², with a bare ionisation energy of 6.07 eV for TeO₂ and Ca–O nearest across (its joined cell's furthest atom, of O, moved 1.50 Å; less sure, for a rearranged joined cell and the start of a reaction or of mixing)"], "bonding": "shortest distance across 2.45 Å (Ca–O, the film's atom first); contacts within 1.17 times their covalent radii and 0.7 Å of both atoms' shortest: Ca–O 3.9 per nm² at 2.45–2.58 Å", "structure": {"cell_A": [[6.754, 0.0, 0.0], [0.0, 7.6, 0.0], [0.0, 0.0, 53.76]], "symbols": "O Te Te O O O O O O O Te Te Te Te O O O O O O O O Te Te Te Te O O O O O O O O Te Te Te Te O O O O O O O O Te Te Te Te O O O O O O O O Te Te Te Te O O O O O O O Te Te O O O O O Ca Ca Mo Mo O O O O O O O O Ca Ca Mo Mo O O O O O O O O Ca Ca Mo Mo O O O O O O O O Ca Ca Mo Mo O O O O O O O O Ca Ca Mo Mo O O O O O O O O Ca Ca Mo Mo O O O O", "substrate_atoms": 72, "positions_from_the_learned_potential_A": [[5.14, 2.94, 6.56], [3.64, 2.23, 7.25], [6.25, 7.58, 7.36], [4.35, 0.4, 7.56], [0.32, 1.21, 8.48], [6.2, 6.06, 8.43], [2.92, 5.31, 9.27], [3.8, 2.48, 9.16], [1.27, 3.25, 10.04], [5.36, 4.21, 10.29], [3.27, 3.94, 10.41], [0.09, 1.89, 10.55], [6.54, 5.65, 10.51], [3.31, 7.56, 10.68], [5.35, 7.08, 10.91], [1.26, 0.44, 10.98], [3.74, 1.36, 11.9], [2.92, 6.15, 11.9], [6.38, 5.25, 12.61], [0.41, 2.4, 12.57], [4.71, 3.31, 13.52], [2.04, 4.29, 13.52], [0.0, 3.8, 13.78], [3.53, 1.9, 13.93], [3.22, 5.7, 13.93], [0.0, 0.0, 14.09], [2.04, 7.11, 14.34], [4.71, 0.49, 14.34], [0.41, 1.41, 15.27], [6.35, 6.19, 15.27], [2.97, 5.21, 15.97], [3.78, 2.39, 15.97], [1.34, 3.31, 16.9], [5.42, 4.29, 16.9], [3.38, 3.8, 17.15], [0.15, 1.9, 17.31], [6.6, 5.7, 17.31], [3.38, 0.0, 17.46], [5.42, 7.11, 17.72], [1.34, 0.49, 17.72], [3.78, 1.41, 18.64], [2.97, 6.19, 18.64], [6.35, 5.21, 19.35], [0.41, 2.39, 19.35], [4.71, 3.31, 20.28], [2.04, 4.29, 20.28], [0.0, 3.8, 20.53], [3.53, 1.9, 20.69], [3.22, 5.7, 20.69], [0.0, 0.0, 20.84], [2.04, 7.11, 21.09], [4.71, 0.49, 21.09], [0.4, 1.49, 21.96], [6.33, 6.26, 22.1], [3.02, 5.16, 22.71], [3.83, 2.34, 22.7], [1.42, 3.29, 23.71], [5.51, 4.21, 23.59], [3.47, 3.75, 23.92], [0.24, 1.84, 24.05], [6.67, 5.63, 24.15], [3.52, 0.17, 24.32], [5.48, 6.96, 24.76], [1.45, 0.42, 24.23], [3.88, 1.69, 25.28], [2.88, 6.63, 25.83], [6.47, 4.85, 26.07], [0.57, 2.13, 26.11], [2.35, 4.24, 26.92], [0.53, 3.59, 27.25], [3.61, 5.65, 27.31], [2.92, 6.65, 28.7], [1.19, 7.47, 47.2], [4.24, 7.14, 46.34], [6.39, 5.27, 46.14], [3.78, 4.18, 45.94], [1.49, 3.99, 45.37], [4.64, 1.81, 45.42], [1.39, 0.09, 45.54], [4.77, 5.65, 45.58], [2.34, 1.63, 45.38], [6.53, 0.5, 44.86], [2.04, 6.17, 44.77], [6.13, 3.36, 44.22], [4.79, 5.97, 43.81], [2.18, 3.41, 43.24], [4.33, 1.51, 43.15], [1.74, 0.44, 42.73], [6.13, 7.55, 42.52], [2.79, 5.72, 42.49], [6.15, 3.77, 42.48], [2.73, 1.89, 42.47], [0.39, 5.24, 42.29], [4.55, 4.1, 41.79], [0.03, 2.32, 41.67], [4.11, 7.22, 41.16], [2.8, 2.2, 40.73], [0.14, 7.11, 40.24], [2.37, 5.32, 40.1], [6.5, 4.22, 39.66], [4.13, 3.77, 39.42], [0.76, 1.86, 39.42], [4.13, 7.57, 39.42], [0.76, 5.66, 39.42], [5.15, 1.41, 39.19], [2.52, 0.3, 38.74], [4.76, 6.12, 38.6], [2.09, 3.42, 38.11], [0.79, 6.0, 37.68], [4.88, 3.31, 37.18], [0.36, 1.52, 37.04], [4.49, 0.42, 36.6], [2.11, 7.57, 36.37], [5.51, 5.66, 36.36], [2.12, 3.77, 36.36], [5.5, 1.86, 36.37], [3.13, 5.21, 36.13], [0.5, 4.1, 35.68], [2.74, 2.32, 35.54], [0.08, 7.22, 35.05], [5.53, 2.2, 34.62], [2.85, 7.12, 34.12], [5.09, 5.3, 34.01], [2.49, 4.17, 33.51], [0.11, 3.72, 33.32], [3.51, 1.85, 33.31], [0.12, 7.54, 33.3], [3.48, 5.64, 33.34], [1.11, 1.4, 33.02], [5.27, 0.29, 32.62], [0.71, 6.04, 32.53], [4.89, 3.39, 32.0], [3.53, 6.0, 31.6], [0.83, 3.29, 30.99], [3.06, 1.35, 30.96], [0.45, 0.27, 30.43], [4.83, 7.55, 30.29], [1.49, 5.6, 30.38], [4.89, 3.74, 30.25], [1.46, 1.75, 30.29], [5.84, 5.22, 29.8], [3.27, 4.06, 29.67], [5.43, 2.3, 29.39], [1.65, 2.03, 28.59]], "relaxed_positions_A": [[5.14, 2.94, 6.56], [3.64, 2.23, 7.25], [6.25, 7.58, 7.36], [4.35, 0.4, 7.56], [0.32, 1.21, 8.48], [6.2, 6.06, 8.43], [2.92, 5.31, 9.27], [3.8, 2.48, 9.16], [1.27, 3.25, 10.04], [5.36, 4.21, 10.29], [3.27, 3.94, 10.41], [0.09, 1.89, 10.55], [6.54, 5.65, 10.51], [3.31, 7.56, 10.68], [5.35, 7.08, 10.91], [1.26, 0.44, 10.98], [3.74, 1.36, 11.9], [2.92, 6.15, 11.9], [6.38, 5.25, 12.61], [0.41, 2.4, 12.57], [4.71, 3.31, 13.52], [2.04, 4.29, 13.52], [0.0, 3.8, 13.78], [3.53, 1.9, 13.93], [3.22, 5.7, 13.93], [0.0, 0.0, 14.09], [2.04, 7.11, 14.34], [4.71, 0.49, 14.34], [0.41, 1.41, 15.27], [6.35, 6.19, 15.27], [2.97, 5.21, 15.97], [3.78, 2.39, 15.97], [1.34, 3.31, 16.9], [5.42, 4.29, 16.9], [3.38, 3.8, 17.15], [0.15, 1.9, 17.31], [6.6, 5.7, 17.31], [3.38, 0.0, 17.46], [5.42, 7.11, 17.72], [1.34, 0.49, 17.72], [3.78, 1.41, 18.64], [2.97, 6.19, 18.64], [6.35, 5.21, 19.35], [0.41, 2.39, 19.35], [4.71, 3.31, 20.28], [2.04, 4.29, 20.28], [0.0, 3.8, 20.53], [3.53, 1.9, 20.69], [3.22, 5.7, 20.69], [0.0, 0.0, 20.84], [2.04, 7.11, 21.09], [4.71, 0.49, 21.09], [0.39, 1.49, 21.95], [6.33, 6.27, 22.12], [3.02, 5.18, 22.73], [3.82, 2.36, 22.71], [1.41, 3.28, 23.7], [5.51, 4.22, 23.63], [3.46, 3.76, 23.92], [0.22, 1.84, 24.03], [6.66, 5.65, 24.12], [3.49, 0.18, 24.32], [5.45, 6.94, 24.77], [1.44, 0.43, 24.23], [3.86, 1.67, 25.29], [2.85, 6.65, 25.83], [6.47, 4.87, 26.11], [0.56, 2.16, 26.09], [2.34, 4.26, 26.94], [0.52, 3.59, 27.23], [3.63, 5.65, 27.24], [3.01, 6.6, 28.69], [1.24, 7.43, 47.18], [4.29, 7.1, 46.31], [6.44, 5.22, 46.12], [3.83, 4.13, 45.91], [1.54, 3.95, 45.34], [4.69, 1.76, 45.4], [1.44, 0.04, 45.51], [4.82, 5.6, 45.55], [2.39, 1.58, 45.35], [6.58, 0.45, 44.84], [2.09, 6.13, 44.74], [6.18, 3.31, 44.19], [4.84, 5.93, 43.78], [2.23, 3.36, 43.22], [4.38, 1.46, 43.12], [1.79, 0.4, 42.7], [6.18, 7.5, 42.49], [2.84, 5.67, 42.46], [6.2, 3.72, 42.46], [2.78, 1.85, 42.45], [0.44, 5.19, 42.27], [4.6, 4.06, 41.77], [0.08, 2.27, 41.64], [4.15, 7.18, 41.14], [2.85, 2.16, 40.71], [0.19, 7.06, 40.21], [2.42, 5.27, 40.07], [6.55, 4.17, 39.63], [4.18, 3.72, 39.4], [0.81, 1.81, 39.39], [4.18, 7.52, 39.39], [0.81, 5.61, 39.4], [5.2, 1.36, 39.16], [2.57, 0.26, 38.71], [4.81, 6.07, 38.57], [2.14, 3.38, 38.08], [0.84, 5.96, 37.65], [4.93, 3.26, 37.16], [0.41, 1.47, 37.02], [4.53, 0.37, 36.57], [2.16, 7.52, 36.34], [5.56, 5.61, 36.33], [2.17, 3.72, 36.33], [5.55, 1.81, 36.34], [3.18, 5.16, 36.11], [0.55, 4.06, 35.65], [2.79, 2.27, 35.52], [0.13, 7.18, 35.02], [5.58, 2.16, 34.59], [2.9, 7.07, 34.11], [5.13, 5.26, 33.99], [2.54, 4.13, 33.51], [0.16, 3.68, 33.28], [3.55, 1.8, 33.28], [0.17, 7.49, 33.27], [3.52, 5.6, 33.32], [1.15, 1.35, 33.01], [5.31, 0.23, 32.61], [0.77, 5.99, 32.51], [4.93, 3.34, 32.0], [3.58, 5.95, 31.59], [0.86, 3.24, 30.98], [3.1, 1.28, 30.96], [0.48, 0.21, 30.45], [4.86, 7.5, 30.24], [1.53, 5.55, 30.33], [4.93, 3.68, 30.24], [1.49, 1.7, 30.29], [5.87, 5.16, 29.78], [3.3, 3.98, 29.7], [5.46, 2.24, 29.38], [1.69, 1.93, 28.59]], "largest_force_eV_per_A": 0.172}, "notes_on_the_results": {"warnings": ["TeO₂'s bare levels, and so the dipole, are those of its partly filled plane, and may be far from a real surface's. So may the line-up, where the crystals hardly bond.", "The joined cell has rearranged, moving an atom of O in TeO₂ by 1.4 Å, and another search could end elsewhere."]}, "run_times": ["structure search with the learned potential PET-MAD and D3 (144 atoms): 583 s on 16 vCPUs (AMD EPYC).", "r²SCAN+rVV10 potentials and edges of a bulk crystal in our DFT code, 2 runs (12 atoms): 5 to 6 s each on 16 vCPUs (AMD EPYC).", "HSE06 band edges of a bulk crystal in our DFT code, 2 runs (12 atoms): 10 s each on 16 vCPUs (AMD EPYC).", "r²SCAN+rVV10 relaxation of a slab in our DFT code, 5 runs (72 to 144 atoms): 42 to 402 s each on 16 vCPUs (AMD EPYC, Intel Xeon).", "r²SCAN+rVV10 single point of a slab in our DFT code, 5 runs (72 to 144 atoms): 36 to 193 s each on 16 vCPUs (AMD EPYC)."]}